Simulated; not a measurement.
{"reaction": "NbBr5 + Si2Cl6 → Nb(SiCl3)Br4 + SiBrCl3", "what": "Silylation in the gas: Br on Nb changes places with SiCl3 on the Si of Si2Cl6.", "about": "One reaction of two uncharged molecules in the gas. The first is a precursor for atomic layer or chemical vapour deposition, a fragment of one or the product of its earlier exchanges, and the other a co-reactant, etchant, by-product or radical that it may meet. Such reactions run where doses overlap, and are only analogues of those on a surface. The reaction was listed by rule, so the same pair may react faster in another way, and its molecules may never have been made. Each is taken as a monomer, though some, such as BH3 and many of Al's, dimerise. Formulas show which atoms are joined, and no multiple bonds.", "method": {"program": "PySCF 2.15.1, in Gaussian basis sets with density fitting. Elements beyond Kr have scalar-relativistic core potentials, and lighter ones no relativity.", "search": "The learned potential OrbMol-v2 searched each molecule's shapes, conformers and spins. It sought the path from random guesses with the bonds half made, and by drawing the free molecules together, and followed each saddle down on both sides. Isomers of one complex are taken to interconvert freely.", "structures": "The lowest few forms of each molecule and the lowest path's saddles were relaxed in ωB97X-D3(BJ), in def2-TZVP with def2-SVP on C and H. So were that path's intermediates, and the reactants' complex and the deepest one where the potential binds them by over 34 kJ/mol, in one whole spin. That functional also gave the harmonic vibrations (by finite differences), the dipoles, the Mayer bond orders and the Hirshfeld charges, whose free atoms are spherical, spin-restricted Hartree–Fock ones.", "energies": "Single points on those structures in def2-TZVPD, with no counterpoise correction. ωB97M-V is the main method, and each molecule has the spin that is lowest in it. Open shells are unrestricted, and so is a singlet saddle, pair's complex or molecule with a partly filled d shell, where ωB97X-D3(BJ) finds that lower. Those states were tested for stability only in that functional, from which the others start. The d⁰ molecules of Cr, Ru and Os were tested too, unless a doubt says otherwise, but are taken as open shells only where all four functionals prefer that by 8 kJ/mol or more, since exact exchange favours it. Other singlet molecules are restricted and untested. r²SCAN has no exact exchange, and usually puts barriers too low. Spin–orbit coupling is left out, but for the levels of free O, OH and halogen atoms, which are from separate first-order PBE0 runs in our DFT code.", "thermal_terms": "Ideal gases at 1 bar, of rigid rotors with unscaled harmonic vibrations, each in one conformer. The entropy of modes under about 100 cm⁻¹ is damped by Grimme's formula. All the methods share these terms.", "rates": "Transition-state theory from the free reactants over each saddle, with Eckart's tunnelling. That is in series with their meeting, as hard spheres 5 Å across, and with the products' parting, by detailed balance with such a meeting (or for a single product, with its falling apart at kT/h). They're forward rates, in the limit of high pressure, with any complex in a steady state. An error of 10 kJ/mol changes one eightfold at 300 °C. The shared entropies' error can be tenfold too, and isn't in the spread."}, "known_errors": ["Against measurements on small molecules, ωB97M-V missed three of our five marks. Its reaction enthalpies are off by 7 kJ/mol on average (8%) in 27 cases with no transition metal, which passed, and by 20 (24%) in 14 with one, which missed. Its 16 rates of abstraction are off threefold on average, which passed. Its 12 other rates are off twentyfold, and their changes between like cases by 106%, which missed. The worst are its only two of transition metals: Ti(NMe2)4 with NH3 is ten million times too slow, for no known reason, and Fe(CO)4 with H2, which changes spin, 20,000 times too fast. Its 20 activation energies are off by 7 kJ/mol (42%), which missed. In that order CCSD(T), which lacks that Ti case, is off by 6%, 16%, elevenfold, eightfold and 21%. Four more cases have no calculated rate. Nearly all the rates are of silanes and germanes, and none is of Mo, W, Ru, Rh or Ir, nor of an exchange between centres, a silylation, an addition to an oxo or a transfer of O.", "In 47 random cases with a rate, most of them small, a separate search from other random starts gave one over ten times higher in 1 (2%), by 300,000 times, and over ten times lower in 2.", "DFT refines only the potential's lowest saddle for a stage, unless that fails. "], "molecules": {"NbBr5": {"spin": "singlet", "reacting_bonds": ["Nb–Br 2.45 Å, order 1.16"], "charges_e": ["Nb +0.61"], "dipole_D": 0.01, "symmetry_number": 6}, "Si2Cl6": {"spin": "singlet", "reacting_bonds": ["Si–Si 2.31 Å, order 0.90"], "charges_e": ["Si +0.24"], "dipole_D": 0.0, "symmetry_number": 6}, "Nb(SiCl3)Br4": {"spin": "singlet", "reacting_bonds": ["Nb–Si 2.57 Å, order 0.92"], "charges_e": ["Nb +0.51"], "dipole_D": 0.8, "symmetry_number": 1}, "SiBrCl3": {"spin": "singlet", "reacting_bonds": ["Si–Br 2.18 Å, order 1.25"], "charges_e": ["Si +0.32"], "dipole_D": 0.09, "symmetry_number": 3}}, "reaction_enthalpy_at_298_K_kJ_mol": {"ωB97M-V": -1.6, "PW6B95-D3(BJ)": 5.7, "PBE0-D3(BJ)": 13.7, "r²SCAN-D4": 24.4, "range": "26.0 kJ/mol, 229% of their mean size", "signs": "too near zero to tell"}, "of_which_zero_point_kJ_mol": 0.6, "reaction_entropy_at_298_K_J_mol_K": 5.5, "ωB97M-V_reaction_free_energy_at_1_bar_kJ_mol": {"100 °C": -3.9, "200 °C": -4.8, "300 °C": -5.8, "400 °C": -6.9}, "paths": [{"whole_spin": "singlet", "tries": 192, "path": "The lowest that one search found. A lower one may exist.", "another_search": "Those tries were in two searches, and the other's path is 0.0 powers of ten slower at 300 °C in ωB97M-V.", "stages": [{"saddle_between": "the reactants' complex and the products' complex, by descents in DFT", "imaginary_mode_cm-1": "164i", "enthalpy_over_the_free_reactants_at_298_K_kJ_mol": {"ωB97M-V": 171.9, "PW6B95-D3(BJ)": 148.1, "PBE0-D3(BJ)": 161.7, "r²SCAN-D4": 179.2, "range": "31.1 kJ/mol, 19% of their mean size", "signs": "agree"}, "of_which_zero_point_kJ_mol": 1.3, "entropy_at_298_K_J_mol_K": -202.3, "parting": ["Nb–Br 2.81 Å, order 0.50", "Si–Si 2.72 Å, order 0.53"], "forming": ["Nb–Si 3.29 Å, order 0.20", "Si–Br 2.28 Å, order 0.95"], "other_bonds_between_the_two": ["Nb–Cl 2.60 Å, order 0.56"], "charge_on_the_first_reactants_atoms_e": 0.23, "structure_Å": "Nb 0.00 0.00 0.00; Br 0.22 2.80 -0.10; Br -0.72 -2.28 0.24; Br -2.13 0.74 0.86; Br 1.28 0.27 2.02; Br -0.45 0.33 -2.34; Cl 3.37 3.61 -2.07; Si 2.45 3.25 -0.28; Cl 2.14 5.24 0.26; Cl 3.61 2.66 1.27; Si 2.90 0.79 -1.35; Cl 2.15 -1.22 -0.84; Cl 2.79 0.62 -3.40; Cl 4.89 0.47 -0.94"}], "lowest_complexes_found": [{"what": "the products' complex", "enthalpy_over_the_free_reactants_at_298_K_kJ_mol": {"ωB97M-V": -22.7, "PW6B95-D3(BJ)": -20.6, "PBE0-D3(BJ)": -8.6, "r²SCAN-D4": 11.0, "range": "33.7 kJ/mol, 214% of their mean size", "signs": "differ"}, "entropy_at_298_K_J_mol_K": -167.8, "parting": ["Nb–Br 4.02 Å, order 0.05", "Si–Si 4.88 Å, order 0.00"], "forming": ["Nb–Si 2.56 Å, order 0.91", "Si–Br 2.19 Å, order 1.18"], "other_bonds_between_the_two": ["Nb–Cl 2.95 Å, order 0.31"], "charge_on_the_first_reactants_atoms_e": 0.02}]}], "rates": {"°C": [100, 200, 300, 400], "log10_rate_constant_cm3_per_molecule_and_s": {"ωB97M-V": [-41.1, -35.8, -32.4, -29.9], "PW6B95-D3(BJ)": [-37.8, -33.2, -30.2, -28.1], "PBE0-D3(BJ)": [-39.7, -34.7, -31.5, -29.1], "r²SCAN-D4": [-42.1, -36.6, -33.1, -30.5], "range": [4.3, 3.4, 2.9, 2.4]}, "ωB97M-V_log10_chance_per_collision": [-31.3, -26.1, -22.7, -20.3], "ωB97M-V_limited_at_300_°C_by": "a saddle", "ωB97M-V_tunnelling_factor_at_the_highest_saddle": [1.0, 1.0, 1.0, 1.0]}, "notes_on_the_results": {"doubts": ["In the product an atom bridges the metal and a Si (Si–Cl 2.08 Å, order 1.04), which its formula doesn't show."]}, "run_times": ["search over shapes, conformers and spins, with the learned potential OrbMol-v2, 4 runs (5 to 9 atoms): 14 to 23 s each on 4 vCPUs (AMD EPYC, Intel Xeon).", "ωB97X-D3(BJ) relaxations and vibrations, and single points in four functionals, in PySCF, 3 runs (5 to 8 atoms): 165 to 955 s each on 8 vCPUs (AMD EPYC).", "ωB97X-D3(BJ) relaxations and vibrations, and single points in four functionals, in PySCF (9 atoms): 4,119 s on 16 vCPUs (Intel Xeon).", "search for a reaction's path, with the learned potential OrbMol-v2, 2 runs (14 atoms): 352 to 360 s each on 16 vCPUs (AMD EPYC, Intel Xeon).", "ωB97X-D3(BJ) saddle search and vibrations, and single points in four functionals, in PySCF, 2 runs (14 atoms): 22,331 to 49,665 s each on 32 vCPUs (AMD EPYC, Intel Xeon).", "ωB97X-D3(BJ) relaxation of a complex, its vibrations, and single points in four functionals, in PySCF, 2 runs (14 atoms): 10,648 to 15,757 s each on 32 vCPUs (Intel Xeon)."]}